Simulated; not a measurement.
{"property": "segregation of a dopant, solute or vacancy to a planar fault", "host": "SiC", "host_structure": "4H", "fault": "quadruple Shockley stacking fault (4,4) on (0 0 0 1)", "guest": "Ga on a site of Si, at a charge of −1", "series": ["Guests on sites of Si at the quadruple Shockley stacking fault (4,4) on (0 0 0 1) in 4H-SiC"], "definition": "A segregation energy is that of the cell with the guest at a site, less that with it at the reference, 14.2 Å from the fault's middle. A negative one means that the fault binds the guest. The fault's numbers are Zhdanov's, counted towards the Si face. The cell has a uniform background of opposite charge, and no free carriers. The record is for this charge alone, which needn't be the stable one. The fault is polar: in r²SCAN an electron's potential energy steps by −0.251 eV across it, as the height rises towards the cation face. So a negative guest lies 0.251 eV higher anywhere below the fault, until free carriers screen the step. Its energies are shifted to count from the crystal on the other side, with the repeated cell's own field taken out. Every method takes r²SCAN's step, so they agree more than they otherwise would. The perfect crystal has two unlike sites, and the reference is the lower, which is hexagonal. Far from the fault the cubic one lies 0.056 eV higher in r²SCAN, and that much of such a site's energy isn't the fault's doing.", "method": "r²SCAN in VASP 6.6.1, with plane waves and PAW, in a fixed periodic cell of 288 sites, in which the faults lie 30 Å apart and the guest 10.7 Å from its images. The learned potential PET-MAD, which knows no charge, relaxed 24 starts, with the guest or its neighbours pushed off each site. r²SCAN relaxed every atom, from each ideal site, shaken and without symmetry. It took the PAW files C, Si and Ga_d, and our own optimiser moved the atoms. Any Bader charges are critic2's, on VASP's grid, and any moments are within the PAW spheres. The plane waves had a cutoff of 500 eV, with Gaussian smearing of 0.01 eV, and energies are taken to zero width. The k-mesh was 2×2×1, shifted off Γ. Each final structure was run with and without spin, unless it had closed shells and a gap of over 0.4 eV, and the lower state kept. HSE06 and PBEsol repeated the main sites as single points on r²SCAN's structures, at 500 and 500 eV. The structures were scaled by 1.001 for PBEsol, which brings the pure host to that functional's own volume. HSE06 began from r²SCAN's spin, at the one k-point (¼, ¼, ¼) and with a coarser grid for the orbitals, and its energies add r²SCAN's change from those to its own mesh and grid. There is no spin–orbit coupling, and no vibration or temperature. Neighbours are listed out to 2.30 Å, or to 1.22 times the nearest one's distance if that is more. The clean fault's and the perfect crystal's values are from smaller cells, with their own meshes and cutoffs. VASP's warning BRMIX is harmless where it comes from starting a charged cell with neutral atoms' densities.", "known_errors": "No segregation energy has been checked against a measurement. Wider or longer cells moved ten guests' energies by 0.003 eV (3%) on average, and at most by 0.019. A search with about three times the starts, and harder shakes, changed one of 32 cases drawn at random by over 0.01 eV: an interstitial H, by 0.08. None of those guests had a lone pair. Any checks and tests that are quoted were made in another program, our DFT code, on like cells. On 33 cases in semiconductors, the two programs' segregation energies differed on average by 0.005 eV (2%) in r²SCAN and 0.004 (2%) in HSE06, and at most by 0.04 of 1.5 eV.", "segregation_energy_on_the_site_nearest_the_fault's_middle_eV": {"r2SCAN": 0.129, "HSE06": 0.129, "PBEsol": 0.129}, "agreement": "The methods agree on the sign. They span 0, or 0% of their mean size.", "sites": [{"height_ang": -0.95, "segregation_energy_eV": {"r2SCAN": 0.129, "HSE06": 0.129, "PBEsol": 0.129}, "r2SCAN": {"without_the_guest": {"stacking": "hexagonal", "neighbours_ang": "3 C at 1.885, 1 C at 1.893"}, "neighbours_ang": "3 C at 1.995, 1 C at 2.005", "move_off_the_site_ang": 0.0, "bader_charge_e": 1.3, "gap_on_a_mesh_that_misses_the_band_edges_eV": 2.21}}, {"height_ang": 1.57, "segregation_energy_eV": {"r2SCAN": 0.187, "HSE06": 0.189, "PBEsol": 0.192}, "r2SCAN": {"without_the_guest": {"stacking": "cubic", "neighbours_ang": "4 C at 1.884"}, "neighbours_ang": "4 C at 1.997", "move_off_the_site_ang": 0.01, "bader_charge_e": 1.3, "gap_on_a_mesh_that_misses_the_band_edges_eV": 2.26}}, {"height_ang": -3.46, "segregation_energy_eV": {"r2SCAN": 0.203}, "r2SCAN": {"without_the_guest": {"stacking": "cubic", "neighbours_ang": "4 C at 1.884"}, "neighbours_ang": "3 C at 1.993, 1 C at 2.004", "move_off_the_site_ang": 0.0, "bader_charge_e": 1.3, "gap_on_a_mesh_that_misses_the_band_edges_eV": 2.12}}, {"height_ang": 4.09, "segregation_energy_eV": {"r2SCAN": 0.142}, "r2SCAN": {"without_the_guest": {"stacking": "cubic", "neighbours_ang": "3 C at 1.883, 1 C at 1.888"}, "neighbours_ang": "3 C at 1.994, 1 C at 2.002", "move_off_the_site_ang": 0.0, "bader_charge_e": 1.3, "gap_on_a_mesh_that_misses_the_band_edges_eV": 2.19}}, {"height_ang": -13.53, "segregation_energy_eV": {"r2SCAN": 0.307}, "r2SCAN": {"without_the_guest": {"stacking": "cubic", "neighbours_ang": "4 C at 1.884"}, "neighbours_ang": "4 C at 1.997", "move_off_the_site_ang": 0.01, "bader_charge_e": 1.3, "gap_on_a_mesh_that_misses_the_band_edges_eV": 2.02}}, {"height_ang": 14.15, "role": "the reference", "stands_at_eV": 0.0, "r2SCAN": {"without_the_guest": {"stacking": "hexagonal", "neighbours_ang": "3 C at 1.885, 1 C at 1.892"}, "neighbours_ang": "3 C at 1.995, 1 C at 2.004", "move_off_the_site_ang": 0.0, "bader_charge_e": 1.3, "gap_on_a_mesh_that_misses_the_band_edges_eV": 2.07}}], "clean_fault_r2SCAN": {"energy_mJ_per_m2": -4.2, "expansion_along_the_normal_ang": -0.015, "volume_for_each_site_ang3": 10.31}, "perfect_crystal_r2SCAN": {"space_group": "P6_3mc (186)", "unstrained_cell_to_which_the_indices_refer": {"a_ang": 3.076, "b_ang": 3.076, "c_ang": 10.071, "alpha": 90.0, "beta": 90.0, "gamma": 120.0}, "bulk_modulus_at_fixed_shape_and_sites_GPa": 228, "unstrained_gap_on_its_own_denser_mesh_eV": 2.61}, "structures_r2SCAN": {"about": "The atoms are those nearest the guest, in Å from it, with z along the fault's normal.", "cell_ang": [[9.228, -5.328, 0.0], [0.0, 10.655, 0.0], [0.0, 0.0, 30.199]], "at_a_height_of_-0.95_ang": ["Ga 0.000 0.000 0.000", "C -1.628 -0.940 -0.668", "C 0.000 1.880 -0.668", "C 1.628 -0.940 -0.668", "C 0.000 0.000 2.005", "Si 1.526 2.675 -0.011", "Si 3.080 -0.016 -0.011", "Si -1.553 -2.659 -0.011", "Si 1.553 -2.659 -0.011", "Si -3.080 -0.016 -0.011", "Si -1.526 2.675 -0.011", "Si -1.551 -0.895 -2.510", "Si 1.530 -0.883 2.527", "Si -1.530 -0.883 2.527", "Si 0.000 1.791 -2.510", "Si 0.000 1.767 2.527", "Si 1.551 -0.895 -2.510"], "at_the_reference": ["Ga 0.000 0.000 0.000", "C -1.628 -0.940 -0.670", "C 1.627 -0.940 -0.670", "C 0.000 1.879 -0.670", "C 0.000 0.000 2.004", "Si 1.526 2.675 -0.013", "Si 3.080 -0.016 -0.013", "Si -1.553 -2.659 -0.013", "Si 1.553 -2.659 -0.013", "Si -3.080 -0.016 -0.013", "Si -1.526 2.675 -0.013", "Si -1.530 -0.884 2.525", "Si 1.530 -0.884 2.525", "Si 0.000 1.767 2.525", "Si -1.551 -0.895 -2.512", "Si 1.551 -0.895 -2.512", "Si 0.000 1.791 -2.512"]}, "run_times": ["r²SCAN relaxation of the perfect crystal, in VASP (8 atoms): 614 s on 16 vCPUs (AMD EPYC).", "r²SCAN relaxation of a fault, with single points of it and of the perfect crystal, in VASP, 2 runs (24 to 48 atoms): 314 to 863 s each on 32 vCPUs (AMD EPYC).", "a search of a guest's sites and forms on the learned potential PET-MAD (288 atoms): 132 s on 16 vCPUs (AMD EPYC).", "r²SCAN runs of the wide cell without a guest, in VASP, 2 runs (288 atoms): 826 to 7,071 s each on 32 vCPUs (AMD EPYC).", "r²SCAN relaxation and single point of a guest at one site, in VASP, 6 runs (288 atoms): 6,439 to 12,030 s each on 32 vCPUs (AMD EPYC).", "HSE06 single points on r²SCAN's structures, in VASP, 3 runs (288 atoms): 2,710 to 5,029 s each on 32 vCPUs (AMD EPYC).", "PBEsol search for the perfect crystal's volume, in VASP (8 atoms): 41 s on 16 vCPUs (AMD EPYC).", "PBEsol single points on r²SCAN's structures, in VASP, 3 runs (288 atoms): 472 to 745 s each on 32 vCPUs (AMD EPYC)."]}